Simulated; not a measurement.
{"property": "how strain changes a point defect's energies", "host": "bixbyite Y2O3", "formula": "Y2O3", "defect": "Ge on a site of Y paired with Ge on a site of Y", "symbol": "Ge_Y–Ge_Y", "method": "Plane-wave PAW DFT, in a supercell of 160 sites with one k-point away from Γ, Gaussian smearing of 0.01 eV and no symmetry, at 0 K and without vibrations, dispersion or spin–orbit coupling. Each charge starts from its own lowest site, structure and spin, which a search of many sites, rebonded shapes and random moves had found in r²SCAN and HSE06, without strain and with an older build. HSE06 relaxed the atoms to 0.005 eV/Å without strain, and to 0.01 at each strain of the series. DD-r²SCAN and r²SCAN each moved the atoms again, without strain. Each method has its own lattice and elastic constants, and its cutoff's middle is 510 eV in HSE06, 570 eV in DD-r²SCAN and 570 eV in r²SCAN. DD-r²SCAN is a dielectric-dependent global hybrid on r²SCAN, whose 26.7% of exact exchange is the inverse of r²SCAN's optical permittivity. Each relaxed cell was searched for lower electronic states. A strained one starts from the unstrained structure and magnetic order, so another form may come lower under strain. Dipoles come from the stress less the perfect supercell's, averaged over the defect's own symmetry. Charged formation energies have Kumagai and Oba's correction, with r²SCAN's static permittivity and its slope in the strain. Their dipoles take the band edge's own slope, in place of the program's estimated offset.", "known_error": "Against measurements, and as a share of their mean size, HSE06 missed the volumes of 12 dopants in Si, Ge, GaAs and diamond by 20% on average, the pressure shifts of 16 levels in Si, Ge, GaAs and InP by 19%, and the traceless dipoles of 6 defects in Si and diamond by 26%, with every clear sign right. Most of those levels' shifts are largely the band's own. No other host was checked, and so no oxide or nitride.", "definitions": "Strain and stress are positive in tension. The conventional cell's a lies along x and its b in the plane of x and y, and tensors are listed as xx, yy, zz, yz, xz and xy. The elastic dipole is minus the formation energy's slope in the strain, with the atoms' chemical potentials fixed. The relaxation volume is that energy's slope in the pressure, where 1 Å³ is 6.24 meV/GPa. It's the crystal's change of volume at a fixed number of sites. An atom's listed neighbours are only its nearest, and may leave out bonds that are over about a tenth longer. A charged defect's values depend on where its electrons go, and have the Fermi level tied to the valence band's top unless they name the conduction band. Where a strain splits either edge, dipoles and slopes take its mean, while the series takes the highest valence state and the lowest conduction one. Under biaxial strain the crystal is a film on the named plane with a free face, and under uniaxial stress a bar along the named direction with free sides, both by linear elasticity. Slopes are for the printed orientation under each equivalent plane or direction. The series takes at each sign the one that lowers the energy most, as if the defect could turn. Each charge is oriented and turned by itself, so the difference of two charges' printed slopes needn't be a level's. The values hold only for the printed form and its copies under the host's symmetry. Any form on an unlike site or along an unlike bond wasn't strained, though it can lie close in energy and have slopes of the other sign.", "notes": ["By the search it can also take the charge -4, at which it wasn't strained.", "At a biaxial strain of +2% in HSE06, the charge -2 may have changed its form, as an atom moved 0.43 Å and its energy is 38 meV lower than the stresses account for."], "host_crystal": {"space_group": "Ia-3", "a_b_c_Å": {"HSE06": [10.587, 10.587, 10.587], "DD-r²SCAN": [10.566, 10.566, 10.566], "r²SCAN": [10.609, 10.609, 10.609]}, "volume_per_atom_Å3": {"HSE06": 14.83, "DD-r²SCAN": 14.75, "r²SCAN": 14.93}, "bulk_modulus_GPa": {"HSE06": 149, "DD-r²SCAN": 156, "r²SCAN": 149}, "elastic_constants_in_HSE06_GPa": {"C11": 226, "C12": 110, "C44": 76}, "band_gap_eV": {"HSE06": 5.69, "DD-r²SCAN": 6.87, "r²SCAN": 4.67}, "gap_under_pressure_meV_per_GPa": {"HSE06": 28.9, "DD-r²SCAN": 29.2, "r²SCAN": 27.2}, "dipole_to_add_per_unit_charge_for_the_conduction_band_in_HSE06_eV": [4.3, 4.3, 4.3, 0.0, 0.0, 0.0]}, "states": [{"charge": 2, "net_spin_μB": 0, "structure_in_HSE06": {"point_group_within_0.1_Å": "1", "in_words": "One Ge has 4 O at 1.78 to 1.81 Å, and lies 0.34 Å from a site of Y, which in the perfect crystal has 6 neighbours at a mean 2.28 Å. One Ge has 4 O at 1.78 to 1.81 Å, and lies 0.33 Å from a site of Y, which in the perfect crystal has 6 neighbours at a mean 2.28 Å. The host's other largest moves are O by 0.67 Å, O by 0.61 Å, O by 0.61 Å and O by 0.59 Å.", "nearest_atoms_Å": ["Ge -1.32 0.01 -1.36", "Ge 1.32 -0.01 1.36", "O -0.46 1.29 -0.47", "O 0.60 -1.28 0.35", "O 2.50 -0.96 2.34", "O -2.35 -0.87 -0.16", "O 0.44 1.21 2.37", "O -0.21 -0.88 -2.46", "O -2.31 1.10 -2.42", "O 2.43 1.03 0.37"]}, "Bader_charges_and_volumes_in_HSE06": "Ge +2.48 e and 7.7 Å³; Ge +2.47 e and 7.7 Å³; the perfect host's O -1.49 e and 16.2 Å³; the perfect host's Y +2.23 e and 12.8 Å³", "elastic_dipole_eV": {"HSE06": [-17.6, -22.7, -14.8, -1.8, 4.5, 1.1], "DD-r²SCAN": [-19.8, -25.1, -16.9, -2.0, 4.8, 1.1], "r²SCAN": [-18.3, -23.1, -15.5, -1.9, 4.5, 1.0]}, "relaxation_volume_Å3": {"HSE06": -19.7, "DD-r²SCAN": -21.1, "r²SCAN": -20.4}, "relaxation_volume_with_the_Fermi_level_at_the_conduction_band_Å3": {"HSE06": -10.5, "DD-r²SCAN": -11.8, "r²SCAN": -11.7}, "slopes_of_the_formation_energy": {"meV_per_%_of_biaxial_strain": {"(0 0 1)": {"HSE06": 258, "DD-r²SCAN": 281, "r²SCAN": 259}, "(0 1 0)": {"HSE06": 102, "DD-r²SCAN": 116, "r²SCAN": 105}, "(1 0 0)": {"HSE06": 203, "DD-r²SCAN": 222, "r²SCAN": 202}}, "meV_per_%_of_strain_under_uniaxial_stress": {"[1 1 0]": {"HSE06": 91, "DD-r²SCAN": 100, "r²SCAN": 92}, "[1 -1 0]": {"HSE06": 117, "DD-r²SCAN": 127, "r²SCAN": 116}, "[1 0 -1]": {"HSE06": 95, "DD-r²SCAN": 105, "r²SCAN": 96}, "[1 0 1]": {"HSE06": -14, "DD-r²SCAN": -11, "r²SCAN": -12}, "[0 1 -1]": {"HSE06": 59, "DD-r²SCAN": 66, "r²SCAN": 59}, "[0 1 1]": {"HSE06": 103, "DD-r²SCAN": 114, "r²SCAN": 104}}}}, {"charge": 0, "net_spin_μB": 0, "structure_in_HSE06": {"point_group_within_0.1_Å": "1", "in_words": "One Ge has 3 O at 1.90 to 2.03 Å, and lies 0.40 Å from a site of Y, which in the perfect crystal has 6 neighbours at a mean 2.28 Å. One Ge has 4 O at 1.76 to 1.81 Å, and lies 0.38 Å from a site of Y, which in the perfect crystal has 6 neighbours at a mean 2.28 Å. The host's other largest moves are O by 0.83 Å, O by 0.62 Å, O by 0.44 Å and O by 0.44 Å.", "nearest_atoms_Å": ["Ge -1.25 -1.44 0.18", "Ge 1.25 1.44 -0.18", "O 0.61 0.40 -1.43", "O 2.40 2.52 -1.04", "O 0.34 2.53 0.95", "O 2.33 0.39 0.83", "O -0.61 -0.23 1.49", "O -2.77 -2.25 1.18", "O -0.03 -2.84 1.01", "O -2.75 -2.83 -1.90"]}, "Bader_charges_and_volumes_in_HSE06": "Ge +1.33 e and 17.9 Å³; Ge +2.47 e and 7.8 Å³", "elastic_dipole_eV": {"HSE06": [-4.4, -3.7, -5.9, -2.6, 1.1, 0.5], "DD-r²SCAN": [-5.5, -5.0, -7.7, -2.8, 1.3, 0.5], "r²SCAN": [-5.1, -4.5, -6.9, -2.5, 1.0, 0.5]}, "relaxation_volume_Å3": {"HSE06": -5.0, "DD-r²SCAN": -6.2, "r²SCAN": -5.9}, "slopes_of_the_formation_energy": {"meV_per_%_of_biaxial_strain": {"(0 0 1)": {"HSE06": 23, "DD-r²SCAN": 28, "r²SCAN": 26}, "(0 1 0)": {"HSE06": 66, "DD-r²SCAN": 81, "r²SCAN": 75}, "(1 0 0)": {"HSE06": 54, "DD-r²SCAN": 72, "r²SCAN": 63}}, "meV_per_%_of_strain_under_uniaxial_stress": {"[1 1 0]": {"HSE06": 3, "DD-r²SCAN": 5, "r²SCAN": 4}, "[1 -1 0]": {"HSE06": 16, "DD-r²SCAN": 18, "r²SCAN": 16}, "[1 0 -1]": {"HSE06": 39, "DD-r²SCAN": 49, "r²SCAN": 43}, "[1 0 1]": {"HSE06": 14, "DD-r²SCAN": 17, "r²SCAN": 18}, "[0 1 -1]": {"HSE06": -10, "DD-r²SCAN": -4, "r²SCAN": -5}, "[0 1 1]": {"HSE06": 53, "DD-r²SCAN": 63, "r²SCAN": 55}}}}, {"charge": -2, "net_spin_μB": 0, "structure_in_HSE06": {"point_group_within_0.1_Å": "1", "in_words": "One Ge has 3 O at 1.90 to 2.02 Å, and lies 0.43 Å from a site of Y, which in the perfect crystal has 6 neighbours at a mean 2.28 Å. One Ge has 3 O at 1.84 to 2.10 Å, and lies 0.29 Å from a site of Y, which in the perfect crystal has 6 neighbours at a mean 2.28 Å. The host's other largest moves are O by 0.86 Å, O by 0.62 Å, O by 0.49 Å and O by 0.39 Å.", "nearest_atoms_Å": ["Ge -1.20 -1.38 0.24", "Ge 1.20 1.38 -0.24", "O 0.79 0.30 -1.68", "O -0.58 -0.22 1.61", "O 2.54 2.51 -1.15", "O -2.71 -2.26 1.20", "O 0.03 -2.80 0.98", "O 2.54 0.19 0.85", "O -2.67 -2.81 -1.86", "O -0.22 3.42 1.52"]}, "Bader_charges_and_volumes_in_HSE06": "Ge +1.31 e and 18.1 Å³; Ge +1.31 e and 17.2 Å³", "elastic_dipole_eV": {"HSE06": [8.7, 9.2, 10.0, 2.7, -1.0, -4.7], "DD-r²SCAN": [8.2, 8.5, 8.4, 3.3, -0.5, -5.0], "r²SCAN": [7.9, 8.4, 8.7, 3.0, -0.7, -4.6]}, "relaxation_volume_Å3": {"HSE06": 10.0, "DD-r²SCAN": 8.6, "r²SCAN": 9.0}, "relaxation_volume_with_the_Fermi_level_at_the_conduction_band_Å3": {"HSE06": 0.8, "DD-r²SCAN": -0.7, "r²SCAN": 0.3}, "slopes_of_the_formation_energy": {"meV_per_%_of_biaxial_strain": {"(0 0 1)": {"HSE06": -81, "DD-r²SCAN": -83, "r²SCAN": -75}, "(0 1 0)": {"HSE06": -97, "DD-r²SCAN": -81, "r²SCAN": -81}, "(1 0 0)": {"HSE06": -108, "DD-r²SCAN": -88, "r²SCAN": -93}}, "meV_per_%_of_strain_under_uniaxial_stress": {"[1 1 0]": {"HSE06": 24, "DD-r²SCAN": 26, "r²SCAN": 25}, "[1 -1 0]": {"HSE06": -89, "DD-r²SCAN": -94, "r²SCAN": -86}, "[1 0 -1]": {"HSE06": -50, "DD-r²SCAN": -38, "r²SCAN": -41}, "[1 0 1]": {"HSE06": -28, "DD-r²SCAN": -27, "r²SCAN": -24}, "[0 1 -1]": {"HSE06": -11, "DD-r²SCAN": 4, "r²SCAN": -1}, "[0 1 1]": {"HSE06": -76, "DD-r²SCAN": -75, "r²SCAN": -73}}}}], "levels": [{"transition": "(+2/0)", "notes": ["These charges' lowest forms are different centres, on unlike sites, along unlike axes or with their parts exchanged. So this level and its shifts hold only if the defect can move from one to the other."], "above_the_valence_band_eV": {"HSE06": 3.38, "DD-r²SCAN": 4.2, "r²SCAN": 2.58}, "growth_of_its_distance_from_the_valence_band_meV_per_GPa": {"HSE06": 46, "DD-r²SCAN": 47, "r²SCAN": 45}, "growth_of_its_distance_from_the_conduction_band_meV_per_GPa": {"HSE06": -17, "DD-r²SCAN": -17, "r²SCAN": -18}}, {"transition": "(0/-2)", "above_the_valence_band_eV": {"HSE06": 4.16, "DD-r²SCAN": 4.99, "r²SCAN": 3.35}, "growth_of_its_distance_from_the_valence_band_meV_per_GPa": {"HSE06": 47, "DD-r²SCAN": 46, "r²SCAN": 46}, "growth_of_its_distance_from_the_conduction_band_meV_per_GPa": {"HSE06": -18, "DD-r²SCAN": -17, "r²SCAN": -19}}], "agreement_of_the_methods": "Each of the defect's volumes and slopes has 3 methods. Of the 35 that aren't close to zero, they differ on the sign of 2 (the volume of the charge -2 at the conduction band and the uniaxial slope for the charge -2 on [0 1 -1]), and their range is a median 12% of the largest size. They agree on the order of the charges' volumes.", "series_in_HSE06": {"hydrostatic_pressure": {"volume_change_%": [-1.5, 0.0, 1.5], "pressure_GPa": [2.31, 0.0, -2.16], "band_gap_eV": [5.75, 5.685, 5.621], "charge_+2": {"change_in_formation_energy_meV": [-284, 0, 256], "the_same_at_the_conduction_band_meV": [-155, 0, 128], "mean_distance_from_Ge_to_its_4_nearest_O_Å": [1.798, 1.8, 1.804]}, "charge_0": {"change_in_formation_energy_meV": [-83, 0, 58], "mean_distance_from_Ge_to_its_3_nearest_O_Å": [1.974, 1.974, 1.974], "mean_distance_from_Ge_to_its_4_nearest_O_Å": [1.792, 1.795, 1.798]}, "charge_-2": {"change_in_formation_energy_meV": [128, 0, -146], "mean_distance_from_Ge_to_its_3_nearest_O_Å": [1.973, 1.974, 1.975], "mean_distance_from_Ge_to_its_2_nearest_O_Å": [1.909, 1.914, 1.917]}, "(+2/0)_between_different_centres_above_the_valence_band_eV": [3.476, 3.375, 3.276], "(0/-2)_above_the_valence_band_eV": [4.266, 4.16, 4.058]}, "biaxial_strain_on_(0 0 1)_unless_another_is_named": {"strain_%": [-2.0, -1.0, 0.0, 1.0, 2.0], "stress_GPa": [-4.82, -2.34, 0.0, 2.22, 4.31], "volume_change_per_unit_strain": 1.02, "band_gap_eV": [5.732, 5.714, 5.685, 5.617, 5.537], "rise_of_the_valence_top_beyond_its_mean_slope_meV": [33, 13, 0, 23, 56], "charge_+2": {"plane": ["(0 0 1)", "(0 0 1)", null, "(0 1 0)", "(0 1 0)"], "change_in_formation_energy_meV": [-498, -242, 0, 131, 255], "the_same_at_the_conduction_band_meV": [-405, -185, 0, -6, -42], "mean_distance_from_Ge_to_its_4_nearest_O_Å": [1.794, 1.797, 1.8, 1.801, 1.8]}, "charge_0": {"plane": ["(0 1 0)", "(0 1 0)", null, "(0 0 1)", "(0 0 1)"], "change_in_formation_energy_meV": [-206, -84, 0, 12, 0], "mean_distance_from_Ge_to_its_3_nearest_O_Å": [1.976, 1.975, 1.974, 1.975, 1.976], "mean_distance_from_Ge_to_its_4_nearest_O_Å": [1.788, 1.792, 1.795, 1.796, 1.796]}, "charge_-2": {"plane": ["(0 0 1)", "(0 0 1)", null, "(1 0 0)", "(1 0 0)"], "change_in_formation_energy_meV": [15, 35, 0, -173, -468], "mean_distance_from_Ge_to_its_3_nearest_O_Å": [1.965, 1.97, 1.974, 1.973, 1.97], "mean_distance_from_Ge_to_its_2_nearest_O_Å": [1.903, 1.909, 1.914, 1.913, 1.91]}, "(+2/0)_between_different_centres_above_the_valence_band_eV": [3.521, 3.454, 3.375, 3.315, 3.248], "(0/-2)_above_the_valence_band_eV": [4.271, 4.22, 4.16, 4.068, 3.926]}, "uniaxial_stress_along_[1 1 0]_unless_another_is_named": {"strain_%": [-1.0, 0.0, 1.0], "stress_GPa": [-1.86, 0.0, 1.8], "volume_change_per_unit_strain": 0.41, "band_gap_eV": [5.696, 5.685, 5.658], "rise_of_the_valence_top_beyond_its_mean_slope_meV": [5, 0, 8], "charge_+2": {"direction": ["[1 -1 0]", null, "[1 0 1]"], "change_in_formation_energy_meV": [-110, 0, -5], "the_same_at_the_conduction_band_meV": [-89, 0, -59], "mean_distance_from_Ge_to_its_4_nearest_O_Å": [1.799, 1.8, 1.8]}, "charge_0": {"direction": ["[0 1 1]", null, "[0 1 -1]"], "change_in_formation_energy_meV": [-59, 0, -17], "mean_distance_from_Ge_to_its_3_nearest_O_Å": [1.973, 1.974, 1.973], "mean_distance_from_Ge_to_its_4_nearest_O_Å": [1.793, 1.795, 1.796]}, "charge_-2": {"direction": ["[1 1 0]", null, "[1 -1 0]"], "change_in_formation_energy_meV": [-39, 0, -112], "mean_distance_from_Ge_to_its_3_nearest_O_Å": [1.973, 1.974, 1.975], "mean_distance_from_Ge_to_its_2_nearest_O_Å": [1.907, 1.914, 1.91]}, "(+2/0)_between_different_centres_above_the_valence_band_eV": [3.401, 3.375, 3.369], "(0/-2)_above_the_valence_band_eV": [4.17, 4.16, 4.113]}}, "run_times": ["HSE06 relaxation and search for lower states of the perfect supercell, in the DFT code (160 atoms): 39 s on one H200.", "HSE06 relaxation and search for lower states, in the DFT code, 4 runs (160 atoms): 38 to 58 s each on one H100.", "HSE06 relaxations and searches for lower states under strain of the perfect supercell, in the DFT code, 7 runs (160 atoms): 62 to 134 s each on one H200.", "HSE06 relaxations and searches for lower states under strain of the perfect supercell, in the DFT code, 2 runs (160 atoms): 76 to 123 s each on one H100.", "HSE06 relaxations and searches for lower states under strain, in the DFT code, 3 runs (160 atoms): 276 to 352 s each on one H100.", "DD-r²SCAN relaxation and search for lower states of the perfect supercell, in the DFT code (160 atoms): 51 s on one H200.", "DD-r²SCAN relaxation and search for lower states, in the DFT code, 3 runs (160 atoms): 56 to 59 s each on one H100.", "r²SCAN relaxation and search for lower states of the perfect supercell, in the DFT code (160 atoms): 117 s on 16 vCPUs (AMD EPYC).", "r²SCAN relaxation and search for lower states, in the DFT code, 3 runs (160 atoms): 283 to 293 s each on 16 vCPUs (AMD EPYC 9755, Intel Xeon 6975P-C)."]}